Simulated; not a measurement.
{"formula": "W3PdB3", "space_group": "Cmcm", "property": "orbital make-up of the electronic states", "method": {"name": "r²SCAN, with Löwdin's projections of the states", "program": "our DFT code", "known_error": "In our tests on 61 crystals, our DFT code and VASP agreed within 0.05 eV on a centre and 1 point on a share nine times in ten, but another choice of orbitals often changes a share by 10 to 60% of itself, and typically moves a centre by 0.1 eV, or by 0.3 for an early metal's d and 0.7 for a metal's p."}, "notes": ["Our DFT code projects the states on free atoms' orbitals, made orthogonal by Löwdin's method, and our own script averages over energy, so counts and shares are approximate.", "A shell's centre is the mean energy of the middle 80% of its filled states, over all its element's atoms, and its marks are the means around their 10% and 90% points. Its count includes its share of the bonds, so a formally empty shell has one too.", "Energies are from the Fermi level, and states are counted down to −12 eV, or −17 for W 5d and B 2p. A shell may have gaps between its marks, so its centre is a mean and needn't be a level. Weight in a distant band can pull a mark far out, and the centre too.", "Densities of states are of both spins, and are converged to about 5%, except beside narrow peaks and in dips. Those at the Fermi level are averaged over about 0.1 eV, so beside a steep edge they take in its tail.", "The rest of the states lies in shells that aren't named, such as most elements' outer s, or in no orbital, as between the atoms. Most metals' empty p shells aren't projected on, so their neighbours' counts and shares take in part of that weight.", "These states are calculated without spin–orbit coupling, which would split W 5d."], "values": {"filled_shells": {"W 5d": {"electrons_per_atom": 4.9, "centre_eV": -3.89, "lower_mark_eV": -8.0, "upper_mark_eV": -1.0}, "Pd 4d": {"electrons_per_atom": 9.0, "centre_eV": -5.1, "lower_mark_eV": -7.4, "upper_mark_eV": -2.1}, "B 2p": {"electrons_per_atom": 2.6, "centre_eV": -5.69, "lower_mark_eV": -9.6, "upper_mark_eV": -2.4}}, "states_at_the_fermi_level_per_eV_per_atom": 0.28, "mean_states_per_eV_per_atom_in_ranges_from_the_fermi_level": {"−1.5 to 0 eV": 0.33, "−0.3 to 0 eV": 0.27, "0 to 0.3 eV": 0.3, "0 to 1.5 eV": 0.43}, "shares_at_the_fermi_level_percent": {"W 5d": 73, "B 2p": 11, "Pd 4d": 10, "the rest": 5}, "states_at_the_fermi_level_per_eV_per_atom_of_its_element": {"W 5d": 0.48, "Pd 4d": 0.2, "B 2p": 0.075}}, "structure": {"cell": {"a": 3.212, "b": 8.641, "c": 11.143}, "sites": [["W", "4c", 0, 0.0022, 0.25], ["W", "8f", 0, 0.2851, 0.1157], ["Pd", "4a", 0, 0, 0], ["B", "4c", 0, 0.7104, 0.25], ["B", "8f", 0, 0.4031, 0.6134]], "relaxed_in": "r²SCAN", "starting_structure": "a guess, made by putting other elements into another crystal's structure, and relaxing or resizing it with learned potentials"}, "ground_state": {"method": "r²SCAN", "program": "our DFT code", "energy_above_hull_meV_per_atom": 95, "magnetic_order": "none"}, "notes_on_the_results": {"notes": ["Within 1.5 eV of the Fermi level the density of states, per eV and atom and averaged over about 0.1 eV, is highest (0.62) at the upper end of that range. Within 1.5 eV of the Fermi level it is lowest (0.21) at −0.45 eV."]}, "run_times": {"this_property": ["Our DFT code, r²SCAN single point with density of states (14 atoms, 576 k-points, 2,904-point k-mesh for the density of states): 28 s on 16 vCPUs (AMD EPYC)."]}}